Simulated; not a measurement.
{"formula": "Hf4IrBi2", "space_group": "I4/mcm", "property": "orbital make-up of the electronic states", "method": {"name": "r²SCAN, with Löwdin's projections of the states", "program": "our DFT code", "known_error": "In our tests on 61 crystals, our DFT code and VASP agreed within 0.05 eV on a centre and 1 point on a share nine times in ten, but another choice of orbitals often changes a share by 10 to 60% of itself, and typically moves a centre by 0.1 eV, or by 0.3 for an early metal's d and 0.7 for a metal's p."}, "notes": ["Our DFT code projects the states on free atoms' orbitals, made orthogonal by Löwdin's method, and our own script averages over energy, so counts and shares are approximate.", "A shell's centre is the mean energy of the middle 80% of its filled states, over all its element's atoms, and its marks are the means around their 10% and 90% points. Its count includes its share of the bonds, so a formally empty shell has one too.", "Energies are from the Fermi level, and states are counted down to −12 eV, or −17 for Hf 5d, Bi 6s and Bi 6p. A shell may have gaps between its marks, so its centre is a mean and needn't be a level. Weight in a distant band can pull a mark far out, and the centre too.", "Densities of states are of both spins, and are converged to about 5%, except beside narrow peaks and in dips. Those at the Fermi level are averaged over about 0.1 eV, so beside a steep edge they take in its tail.", "The rest of the states lies in shells that aren't named, such as most elements' outer s, or in no orbital, as between the atoms. Most metals' empty p shells aren't projected on, so their neighbours' counts and shares take in part of that weight.", "These states are calculated without spin–orbit coupling, which would split Bi 6p, Hf 5d and Ir 5d."], "structure": {"cell": {"a": 11.094, "c": 5.312}, "sites": [["Hf", "16k", 0.084, 0.2016, 0], ["Ir", "4a", 0, 0, 0.25], ["Bi", "8h", 0.1405, 0.6405, 0]], "relaxed_in": "r²SCAN", "starting_structure": "a guess, made by putting other elements into a structure that a learned potential had relaxed, and scaling its cell"}, "values": {"filled_shells": {"Hf 5d": {"electrons_per_atom": 3.1, "centre_eV": -2.34, "lower_mark_eV": -5.8, "upper_mark_eV": -0.4}, "Ir 5d": {"electrons_per_atom": 7.8, "centre_eV": -3.92, "lower_mark_eV": -5.5, "upper_mark_eV": -1.7}, "Bi 6s": {"electrons_per_atom": 1.7, "centre_eV": -11.55, "lower_mark_eV": -12.2, "upper_mark_eV": -8.3}, "Bi 6p": {"electrons_per_atom": 3.6, "centre_eV": -3.18, "lower_mark_eV": -5.3, "upper_mark_eV": -1.3}}, "states_at_the_fermi_level_per_eV_per_atom": 0.37, "mean_states_per_eV_per_atom_in_ranges_from_the_fermi_level": {"−1.5 to 0 eV": 0.69, "−0.3 to 0 eV": 0.43, "0 to 0.3 eV": 0.56, "0 to 1.5 eV": 0.82}, "shares_at_the_fermi_level_percent": {"Hf 5d": 80, "Ir 5d": 9, "Bi 6p": 4, "the rest": 6}, "states_at_the_fermi_level_per_eV_per_atom_of_its_element": {"Hf 5d": 0.52, "Ir 5d": 0.24, "Bi 6s": 0.004, "Bi 6p": 0.049}}, "ground_state": {"method": "r²SCAN", "program": "our DFT code", "energy_above_hull_meV_per_atom": 0, "magnetic_order": "none"}, "notes_on_the_results": {"notes": ["Within 1.5 eV of the Fermi level the density of states, per eV and atom and averaged over about 0.1 eV, is highest (1.18) at −0.45 eV. It stays above half of that from −0.58 to −0.28 eV. Within 1.5 eV of the Fermi level it is lowest (0.37) at the Fermi level."]}, "run_times": {"this_property": ["Our DFT code, r²SCAN single point with density of states (14 atoms, 8×8×8 k-mesh, 14×14×14 k-mesh for the density of states): 2.5 min on 16 vCPUs (Intel Xeon)."]}}